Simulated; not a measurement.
{"property": "ideal tensile strength", "host": "InP", "host_structure": "zinc-blende", "load": "tension along [1 1 1]", "guest": "Mg on 1 of 8 In sites", "cell": "In7MgP8", "series": ["The ideal strength of zinc-blende InP in tension along [1 1 1], with a guest on 1 of 8 In sites", "The ideal strength of zinc-blende InP in tension along [1 1 1], by its share of Mg on In sites"], "definition": "The crystal is stretched along [1 1 1], which is z, with its atoms and the other five stresses relaxed. The x axis is along [1 -1 0]. The guests form an ordered, neutral superlattice, whether or not so much would dissolve. Its planes of guests can set the peak, so a random solution's strength may be quite different. The ideal strength is the first peak of the true stress against the engineering strain, along a path that keeps the cell's periodicity and the symmetry that the load leaves. It is an upper bound for a crystal with no defects, and real ones usually fail far below it.", "method": "r²SCAN, PBEsol and RPBE each relaxed the crystal and followed its own path, in VASP 6.6.1 (a patched build), in a cell of 16 atoms with 216 k-points and Gaussian smearing of 0.1 eV. All values are from plane waves to 600 eV and the PAW datasets In_d_GW, Mg and P_h. Stresses were corrected for the basis's Pulay stress. An optimiser of ours relaxed whatever the load's symmetry leaves free, until what was left should change the stress by about 1% or 0.02 GPa, though a point, even the peak, can be some 6% high where the crystal is about to give way. The highest point was then nudged, within that symmetry, and relaxed again more tightly. A fall of under 2% or 0.1 GPa isn't counted as a peak. The peak is the highest calculated point, so its strain can be off by half a step, and its stress can be about 2% low. HSE06 is a single point at r²SCAN's peak, on 8 k-points. Its stress is the slope of its energy along that path, with r²SCAN's change to the finer mesh added, so it only estimates its own peak. The runs had no spin, and at the highest stress a start from parallel moments found no lower state. With no load, the cell was also relaxed from a shake, which found nothing over 0.015 eV lower. It was then relaxed with each unlike bond of the guest pulled open by 1 Å, which found nothing over 0.01 eV lower. The pure host's path, on its own usual k-mesh, was tested near its highest stress, and further back if it was unstable there. The test took the phonons by finite displacements (Phonopy), at the 16 wavevectors of a supercell of 32 atoms with 54 k-points, and long waves in every direction from the elastic constants under that stress. It misses instabilities at other wavevectors, and any that has healed by that strain. Wavevectors are in the conventional cell's reciprocal vectors. Gaps are those on the k-mesh. There is no spin–orbit coupling, zero-point motion or temperature.", "known_errors": "Values of this sort haven't been checked against measurements. In a sample of cases, a finer k-mesh with less smearing moved most peaks by under 1%, but several metals' by up to 7%. Where a curve pauses, the mesh can also decide whether that pause counts as the first peak, and so change the value severalfold. Single points in a second code, our DFT code, on the same structures gave most peak stresses within 2%, and all over 1 GPa within 6%. Where PBEsol's peak was estimated in the same way as HSE06's, as a test, it missed that functional's own by 1% at the median, but by over 10% in a few cases. With free carriers the first slope is less certain than the peak. On the finer mesh with less smearing it rose by 6% with B in Si, though it didn't move with Si in AlN.", "doubts": ["Some of these results are doubtful; see the notes after them."], "peak_stress_GPa": {"r2SCAN": 12.3, "PBEsol": 12.0, "RPBE": 9.18, "HSE06": 12.2}, "agreement": "The methods span 3.12 GPa, or 27% of their mean size.", "strain_at_the_peak_percent": {"r2SCAN": 16.6, "PBEsol": 16.9, "RPBE": 15.0}, "how_the_path_ends": {"r2SCAN, PBEsol and RPBE": "The stress passes through a smooth peak."}, "earlier_instability": "Whether a distortion that the path forbids sets in earlier wasn't tested. In r²SCAN, in the pure host, no tested phonon or long wave is clearly unstable at a strain of 15.0%, where the stress is 99% of its highest.", "pure_host_peak_stress_on_the_same_k_points_GPa": {"r2SCAN": 12.6, "PBEsol": 12.5, "RPBE": 9.3}, "change_from_the_pure_host_percent": {"r2SCAN": -2.7, "PBEsol": -3.9, "RPBE": -1.2}, "agreement_on_the_change": "A method is within 2 percentage points of zero, so the sign is unsure. The methods span 2.7 percentage points, or 104% of their mean size.", "unstrained_crystal": {"space_group": "F-43m (216)", "conventional_cell_to_which_the_indices_refer_as_a_mean_over_the_supercell": {"r2SCAN": {"a_ang": 5.891}, "PBEsol": {"a_ang": 5.865}, "RPBE": {"a_ang": 6.0}}, "volume_that_the_guest_adds_good_to_about_1_r2SCAN_ang3": -3.2, "structure_r2SCAN": {"cell_ang": [[-4.166, -2.405, 6.802], [4.166, -2.405, 6.802], [0.0, 4.81, 6.802]], "atoms_ang": ["P 0.000 0.000 2.517", "In 0.000 2.370 3.426", "P 0.000 2.437 5.963", "In 2.053 -1.185 3.426", "P 2.111 -1.219 5.963", "In 2.053 1.185 6.778", "P 2.091 1.207 9.350", "In -2.053 -1.185 3.426", "P -2.111 -1.219 5.963", "In -2.053 1.185 6.778", "P -2.091 1.207 9.350", "In 0.000 -2.370 6.778", "P 0.000 -2.415 9.350", "In 0.000 0.000 10.203", "P 0.000 0.000 12.764", "Mg 0.000 0.000 0.000"]}}, "path_r2SCAN": {"columns": ["strain_percent", "stress_GPa", "energy_meV_per_atom", "volume_change_percent", "strain_along_x_percent", "strain_along_y_percent", "the_In–P_bond_that_stretches_most_ang", "gap_eV"], "rows": ["0.0 | -0.01 | 0.0 | 0.0 | 0.0 | 0.0 | 2.572 | 0.0", "1.0 | 0.84 | 0.7 | 0.4 | -0.3 | -0.3 | 2.581 | 0.0", "2.5 | 2.14 | 4.2 | 1.1 | -0.7 | -0.7 | 2.596 | 0.0", "5.0 | 4.41 | 17.0 | 2.2 | -1.3 | -1.3 | 2.63 | 0.0", "7.5 | 6.73 | 38.5 | 3.6 | -1.9 | -1.9 | 2.674 | 0.0", "10.0 | 8.92 | 68.6 | 5.1 | -2.3 | -2.3 | 2.73 | 0.0", "12.5 | 10.8 | 106.1 | 6.8 | -2.5 | -2.5 | 2.8 | 0.0", "15.0 | 12.0 | 149.2 | 8.8 | -2.8 | -2.8 | 2.894 | 0.0", "16.6 | 12.3 | 177.8 | 10.1 | -2.8 | -2.8 | 2.999 | 0.0", "17.5 | 12.2 | 195.2 | 11.1 | -2.8 | -2.8 | 3.056 | 0.0", "18.1 | 12.0 | 206.4 | 11.7 | -2.8 | -2.8 | 3.123 | 0.0", "18.8 | 11.0 | 217.1 | 12.5 | -2.7 | -2.7 | 3.286 | 0.0", "20.0 | 7.87 | 234.2 | 14.4 | -2.3 | -2.3 | 3.683 | 0.0"]}, "path_PBEsol_strain_percent_and_stress_GPa": "0.0 0.01; 1.0 0.79; 2.5 2.0; 5.0 4.1; 7.5 6.31; 10.0 8.42; 12.5 10.2; 15.0 11.6; 16.9 12.0; 17.5 12.0; 18.1 11.9; 18.8 11.3; 20.0 7.98", "path_RPBE_strain_percent_and_stress_GPa": "0.0 0.0; 1.0 0.77; 2.5 1.91; 5.0 3.82; 7.5 5.69; 10.0 7.36; 12.5 8.65; 15.0 9.18; 16.2 9.05; 17.5 7.63", "at_the_highest_stress_r2SCAN": {"space_group": "R3m (160)", "stresses_xx_yy_zz_yz_xz_xy_GPa_tension_positive": [0.0, 0.0, 12.3, 0.0, 0.0, 0.0], "bonds_in_the_cell_with_their_lengths_unstrained_and_here_ang": ["3 In–P: 2.57 to 3.00", "1 In–P: 2.56 to 2.87", "1 Mg–P: 2.52 to 2.81", "3 In–P: 2.54 to 2.78", "3 Mg–P: 2.52 to 2.58", "9 In–P: 2.54 to 2.57", "6 In–P: 2.57 to 2.60", "3 In–P: 2.56 to 2.58", "3 In–P: 2.57 to 2.58"], "structure": {"cell_ang": [[-4.049, -2.338, 7.929], [4.049, -2.338, 7.929], [0.0, 4.676, 7.929]], "atoms_ang": ["P 0.000 0.000 3.013", "In 0.000 2.331 4.095", "P 0.000 2.424 6.871", "In 2.019 -1.165 4.095", "P 2.100 -1.212 6.871", "In 1.998 1.154 7.861", "P 2.045 1.181 10.859", "In -2.019 -1.165 4.095", "P -2.100 -1.212 6.871", "In -1.998 1.154 7.861", "P -2.045 1.181 10.859", "In 0.000 -2.308 7.861", "P 0.000 -2.362 10.859", "In 0.000 0.000 11.894", "P 0.000 0.000 14.764", "Mg 0.000 0.000 0.202"]}}, "gaps_there_on_HSE06's_mesh_eV": {"HSE06": 0.0, "r2SCAN": 0.0}, "notes_on_the_results": {"doubts": ["HSE06's estimate is rough, since on its coarser k-mesh the same estimate of r²SCAN's own stress is 6% off."]}, "run_times": ["r²SCAN relaxation of the crystal, in VASP, 2 runs (2 atoms): 41 to 186 s each on 16 vCPUs (AMD EPYC, Intel Xeon).", "r²SCAN relaxations of the crystal with its guest, in VASP (16 atoms): 1,197 s on 32 vCPUs (Intel Xeon).", "r²SCAN relaxation of the crystal, in VASP (16 atoms): 7,213 s on 32 vCPUs (AMD EPYC).", "r²SCAN relaxations along the path, in VASP, 5 runs (16 atoms): 1,274 to 2,738 s each on 32 vCPUs (AMD EPYC, Intel Xeon).", "r²SCAN relaxations along the path, in VASP, 3 runs (2 atoms): 285 to 1,299 s each on 16 vCPUs (AMD EPYC).", "r²SCAN phonons and stiffness of the unstrained crystal, in VASP (32 atoms): 2,566 s on 32 vCPUs (AMD EPYC).", "r²SCAN phonons and stiffness of the strained crystal, in VASP (32 atoms): 4,723 s on 32 vCPUs (AMD EPYC).", "r²SCAN single point at the peak, and a trial of moments, in VASP (16 atoms): 1,119 s on 32 vCPUs (AMD EPYC).", "HSE06 single point at the peak, in VASP (16 atoms): 1,110 s on 32 vCPUs (Intel Xeon).", "r²SCAN single point at the peak, in VASP (16 atoms): 116 s on 32 vCPUs (Intel Xeon).", "PBEsol relaxation of the crystal, in VASP (16 atoms): 200 s on 32 vCPUs (AMD EPYC).", "PBEsol relaxations along the path, in VASP, 3 runs (16 atoms): 944 to 1,435 s each on 32 vCPUs (AMD EPYC, Intel Xeon).", "PBEsol relaxation of the crystal, in VASP (2 atoms): 33 s on 16 vCPUs (AMD EPYC).", "PBEsol relaxations along the path, in VASP (2 atoms): 421 s on 16 vCPUs (AMD EPYC).", "RPBE relaxation of the crystal, in VASP (16 atoms): 273 s on 32 vCPUs (AMD EPYC).", "RPBE relaxations along the path, in VASP, 2 runs (16 atoms): 1,024 to 1,737 s each on 32 vCPUs (AMD EPYC, Intel Xeon).", "RPBE relaxation of the crystal, in VASP (2 atoms): 25 s on 16 vCPUs (Intel Xeon).", "RPBE relaxations along the path, in VASP (2 atoms): 306 s on 16 vCPUs (AMD EPYC)."]}